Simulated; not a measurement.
{"formula": "Rb3NaIrO6", "space_group": "R-3c", "property": "altermagnetism and spin splitting", "method": {"name": "r²SCAN", "program": "dft", "known_error": "Its classing of a given order agreed with a second analysis for all 137 antiferromagnets in our tests, so it is as sure as the calculated order and structure."}, "notes": ["These values belong to the calculated collinear order, which may well not be the real one, and another order would have others.", "The values leave out spin–orbit coupling.", "The remaining notes are on the crystal's structure and ground state.", "The magnetic orders were compared without spin–orbit coupling, which is strong on Ir, and can change which is lowest.", "r²SCAN can choose the wrong magnetic order, or give one to a crystal that really has none."], "caution": "Some of these results are doubtful; see the notes after them.", "structure": {"cell": {"a": 10.627, "c": 11.798}, "sites": [["Rb", "18e", 0.3543, 0, 0.25], ["Na", "6a", 0, 0, 0.25], ["Ir", "6b", 0, 0, 0], ["O", "36f", 0.0144, 0.1499, 0.4071]], "relaxed_in": "r²SCAN", "starting_structure": "a guess, made by putting other elements into another crystal's structure, and relaxing or resizing it with learned potentials"}, "values": {"is_altermagnet": false, "largest_spin_moment_within_a_sphere_μB": 0.34, "best_other_order_less_best_altermagnet_meV_per_magnetic_atom": -0.3}, "ground_state": {"method": "r²SCAN", "program": "dft", "energy_above_hull_meV_per_atom": 22, "magnetic_order": "antiferromagnetic"}, "notes_on_the_results": {"notes": ["In the calculated order, spins are opposed in all of the Ir–Ir pairs at 5.90 Å and in 1/3 at 6.44 Å. The real crystal's pattern can be another.", "It isn't an altermagnet, since a translation takes one spin's atoms to the other's, which makes the two spins' bands the same at every k-point. Of the orders that were searched, the best altermagnet lies within 4 meV per Ir of it, which is too close to rank. That compares the best order of each sort on the structure and k-points of the search's rougher runs, and so leaves out what each gains by relaxing.", "The remaining notes are on the crystal's structure and ground state.", "Without a U, the gap in r²SCAN of a compound with moments on an open d shell can be several times too narrow."]}}